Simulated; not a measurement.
{"series": "Whole layers on Nb(110)", "what_changes": "the metal", "about": "These values are gathered from the members' own records, and the series may have further members that aren't given here. A pair of members is compared in the methods that have both. The methods disagree on it if two put it in opposite orders, each by more than any stated margin, and it's otherwise too close to tell if one is within that margin. Signs are counted likewise. A percentage is null where the mean size is within the margin. Agreement between methods doesn't show that they're right.", "quantities": [{"quantity": "layer 1's energy per atom over the bulk metal, in eV", "methods_and_checks": ["Slab DFT in our DFT code, on pseudomorphic layers in the face's smallest cell, whose stacking r²SCAN+rVV10 chose and each method relaxed (VASP's values are single points). A negative first layer wets. This method missed our own mark against measurements. In r²SCAN+rVV10 the first layer's sign gave the observed growth in 29 of 35 pairs, and wrongly said 'wets' in 1 and 'does not wet' in 5, while guessing that metals alone are wetted gets 29. Most of the latter misses are cobalt's. Real growth needn't be in equilibrium, and no nitride or carbide was among those pairs. On twelve of their own faces, metals' layers, which should be zero, were within 0.04 eV of it (about 1% of their cohesive energies). The smallest cell can hold a layer that isn't stable. "], "members": [{"member": "Ag", "r²SCAN+rVV10": -0.34, "PBEsol": -0.38, "rev-vdW-DF2": -0.39, "RPBE": -0.42}, {"member": "Al", "r²SCAN+rVV10": -0.75, "PBEsol": -0.71, "rev-vdW-DF2": -0.72, "RPBE": -0.64}, {"member": "Au", "r²SCAN+rVV10": -0.74, "PBEsol": -0.75, "rev-vdW-DF2": -0.76, "RPBE": -0.8}, {"member": "Co", "r²SCAN+rVV10": 0.24, "PBEsol": 0.31, "rev-vdW-DF2": 0.23, "RPBE": 0.14}, {"member": "Cu", "r²SCAN+rVV10": -0.02, "PBEsol": -0.05, "rev-vdW-DF2": -0.13, "RPBE": -0.18}, {"member": "Fe", "r²SCAN+rVV10": 0.32, "PBEsol": 0.38, "rev-vdW-DF2": 0.3, "RPBE": 0.2}, {"member": "Ir", "r²SCAN+rVV10": -0.25, "PBEsol": -0.2, "rev-vdW-DF2": -0.28, "RPBE": -0.36}, {"member": "Mo", "r²SCAN+rVV10": 0.32, "PBEsol": 0.3, "rev-vdW-DF2": 0.27, "RPBE": 0.25}, {"member": "Ni", "note": "Its own record lists doubts.", "r²SCAN+rVV10": 0.02, "PBEsol": -0.08, "rev-vdW-DF2": -0.17, "RPBE": -0.23}, {"member": "Os", "note": "Its own record lists doubts.", "r²SCAN+rVV10": 0.47, "PBEsol": 0.49, "rev-vdW-DF2": 0.41, "RPBE": 0.35}, {"member": "Pd", "note": "Its own record lists doubts.", "r²SCAN+rVV10": -0.92, "PBEsol": -0.91, "rev-vdW-DF2": -0.94, "RPBE": -1.01}, {"member": "Pt", "note": "Its own record lists doubts.", "r²SCAN+rVV10": -1.09, "PBEsol": -1.02, "rev-vdW-DF2": -1.07, "RPBE": -1.15}, {"member": "Re", "r²SCAN+rVV10": 0.33, "PBEsol": 0.35, "rev-vdW-DF2": 0.3, "RPBE": 0.26}, {"member": "Rh", "r²SCAN+rVV10": -0.52, "PBEsol": -0.45, "rev-vdW-DF2": -0.51, "RPBE": -0.62}, {"member": "Ru", "r²SCAN+rVV10": 0.09, "PBEsol": 0.17, "rev-vdW-DF2": 0.11, "RPBE": 0.0}, {"member": "Ti", "r²SCAN+rVV10": -0.16, "PBEsol": -0.09, "rev-vdW-DF2": -0.08, "RPBE": -0.08}, {"member": "V", "note": "Its own record lists doubts.", "r²SCAN+rVV10": 0.15, "PBEsol": 0.4, "rev-vdW-DF2": 0.37, "RPBE": 0.27}, {"member": "W", "r²SCAN+rVV10": 0.65, "PBEsol": 0.55, "rev-vdW-DF2": 0.52, "RPBE": 0.52}, {"member": "Zn", "r²SCAN+rVV10": -0.48, "PBEsol": -0.47, "rev-vdW-DF2": -0.52, "RPBE": -0.51}], "agreement": {"margin": 0.04, "PBEsol against r²SCAN+rVV10": {"on_each_member's_sign": {"agree": 17, "disagree": 0, "too_close_to_tell": 2}, "on_each_pair's_order": {"agree": 157, "disagree": 3, "too_close_to_tell": 11}, "mean_difference": 0.0274, "mean_absolute_difference_as_percent_of_the_mean_size": 14.2, "mean_absolute_difference_in_changes_between_members_as_percent_of_their_mean_size": 13.9}, "rev-vdW-DF2 against r²SCAN+rVV10": {"on_each_member's_sign": {"agree": 17, "disagree": 0, "too_close_to_tell": 2}, "on_each_pair's_order": {"agree": 157, "disagree": 6, "too_close_to_tell": 8}, "mean_difference": -0.02, "mean_absolute_difference_as_percent_of_the_mean_size": 14.5, "mean_absolute_difference_in_changes_between_members_as_percent_of_their_mean_size": 15.0}, "RPBE against r²SCAN+rVV10": {"on_each_member's_sign": {"agree": 16, "disagree": 0, "too_close_to_tell": 3}, "on_each_pair's_order": {"agree": 158, "disagree": 4, "too_close_to_tell": 9}, "mean_difference": -0.07, "mean_absolute_difference_as_percent_of_the_mean_size": 24.8, "mean_absolute_difference_in_changes_between_members_as_percent_of_their_mean_size": 16.3}}}, {"quantity": "layer 2's energy per atom over the bulk metal, in eV", "methods_and_checks": ["Slab DFT in our DFT code, on pseudomorphic layers in the face's smallest cell, whose stacking r²SCAN+rVV10 chose and each method relaxed (VASP's values are single points). A negative first layer wets. This method missed our own mark against measurements. In r²SCAN+rVV10 the first layer's sign gave the observed growth in 29 of 35 pairs, and wrongly said 'wets' in 1 and 'does not wet' in 5, while guessing that metals alone are wetted gets 29. Most of the latter misses are cobalt's. Real growth needn't be in equilibrium, and no nitride or carbide was among those pairs. On twelve of their own faces, metals' layers, which should be zero, were within 0.04 eV of it (about 1% of their cohesive energies). The smallest cell can hold a layer that isn't stable. "], "members": [{"member": "Ag", "r²SCAN+rVV10": -0.08, "PBEsol": -0.06, "rev-vdW-DF2": -0.07, "RPBE": -0.07}, {"member": "Al", "r²SCAN+rVV10": -0.05, "PBEsol": -0.05, "rev-vdW-DF2": -0.08, "RPBE": -0.08}, {"member": "Au", "r²SCAN+rVV10": -0.11, "PBEsol": -0.09, "rev-vdW-DF2": -0.11, "RPBE": -0.11}, {"member": "Co", "r²SCAN+rVV10": 0.34, "PBEsol": 0.56, "rev-vdW-DF2": 0.5, "RPBE": 0.44}, {"member": "Cu", "r²SCAN+rVV10": 0.23, "PBEsol": 0.22, "rev-vdW-DF2": 0.17, "RPBE": 0.15}, {"member": "Fe", "r²SCAN+rVV10": 0.13, "PBEsol": 0.24, "rev-vdW-DF2": 0.2, "RPBE": 0.14}, {"member": "Ir", "r²SCAN+rVV10": 0.8, "PBEsol": 0.75, "rev-vdW-DF2": 0.72, "RPBE": 0.72}, {"member": "Mo", "r²SCAN+rVV10": 0.05, "PBEsol": 0.05, "rev-vdW-DF2": 0.05, "RPBE": 0.05}, {"member": "Ni", "note": "Its own record lists doubts.", "r²SCAN+rVV10": 0.6, "PBEsol": 0.7, "rev-vdW-DF2": 0.64, "RPBE": 0.61}, {"member": "Os", "note": "Its own record lists doubts.", "r²SCAN+rVV10": 0.94, "PBEsol": 0.85, "rev-vdW-DF2": 0.83, "RPBE": 0.85}, {"member": "Pd", "note": "Its own record lists doubts.", "r²SCAN+rVV10": 0.32, "PBEsol": 0.31, "rev-vdW-DF2": 0.27, "RPBE": 0.25}, {"member": "Pt", "note": "Its own record lists doubts.", "r²SCAN+rVV10": 0.43, "PBEsol": 0.4, "rev-vdW-DF2": 0.37, "RPBE": 0.36}, {"member": "Re", "r²SCAN+rVV10": 0.62, "PBEsol": 0.59, "rev-vdW-DF2": 0.58, "RPBE": 0.59}, {"member": "Rh", "r²SCAN+rVV10": 0.66, "PBEsol": 0.71, "rev-vdW-DF2": 0.67, "RPBE": 0.64}, {"member": "Ru", "r²SCAN+rVV10": 0.81, "PBEsol": 0.78, "rev-vdW-DF2": 0.74, "RPBE": 0.75}, {"member": "Ti", "r²SCAN+rVV10": 0.03, "PBEsol": -0.01, "rev-vdW-DF2": -0.02, "RPBE": 0.02}, {"member": "V", "note": "Its own record lists doubts.", "r²SCAN+rVV10": 0.02, "PBEsol": -0.03, "rev-vdW-DF2": -0.04, "RPBE": 0.02}, {"member": "W", "r²SCAN+rVV10": 0.05, "PBEsol": 0.03, "rev-vdW-DF2": 0.04, "RPBE": 0.05}, {"member": "Zn", "r²SCAN+rVV10": 0.06, "PBEsol": 0.04, "rev-vdW-DF2": 0.0, "RPBE": -0.01}], "agreement": {"margin": 0.04, "PBEsol against r²SCAN+rVV10": {"on_each_member's_sign": {"agree": 15, "disagree": 0, "too_close_to_tell": 4}, "on_each_pair's_order": {"agree": 146, "disagree": 1, "too_close_to_tell": 24}, "mean_difference": 0.00737, "mean_absolute_difference_as_percent_of_the_mean_size": 14.2, "mean_absolute_difference_in_changes_between_members_as_percent_of_their_mean_size": 18.7}, "rev-vdW-DF2 against r²SCAN+rVV10": {"on_each_member's_sign": {"agree": 15, "disagree": 0, "too_close_to_tell": 4}, "on_each_pair's_order": {"agree": 149, "disagree": 1, "too_close_to_tell": 21}, "mean_difference": -0.0205, "mean_absolute_difference_as_percent_of_the_mean_size": 15.3, "mean_absolute_difference_in_changes_between_members_as_percent_of_their_mean_size": 17.0}, "RPBE against r²SCAN+rVV10": {"on_each_member's_sign": {"agree": 16, "disagree": 0, "too_close_to_tell": 3}, "on_each_pair's_order": {"agree": 151, "disagree": 1, "too_close_to_tell": 19}, "mean_difference": -0.0253, "mean_absolute_difference_as_percent_of_the_mean_size": 11.7, "mean_absolute_difference_in_changes_between_members_as_percent_of_their_mean_size": 13.3}}}, {"quantity": "the first layer buried under the substrate's top one, over lying on it, in eV per atom", "methods_and_checks": ["Slab DFT in our DFT code, on pseudomorphic layers in the face's smallest cell, whose stacking r²SCAN+rVV10 chose and each method relaxed (VASP's values are single points). A negative first layer wets. This method missed our own mark against measurements. In r²SCAN+rVV10 the first layer's sign gave the observed growth in 29 of 35 pairs, and wrongly said 'wets' in 1 and 'does not wet' in 5, while guessing that metals alone are wetted gets 29. Most of the latter misses are cobalt's. Real growth needn't be in equilibrium, and no nitride or carbide was among those pairs. On twelve of their own faces, metals' layers, which should be zero, were within 0.04 eV of it (about 1% of their cohesive energies). The smallest cell can hold a layer that isn't stable. "], "members": [{"member": "Ag", "r²SCAN+rVV10": 1.15, "PBEsol": 1.12, "rev-vdW-DF2": 1.14, "RPBE": 1.2}, {"member": "Al", "r²SCAN+rVV10": 0.53, "PBEsol": 0.55, "rev-vdW-DF2": 0.56, "RPBE": 0.47}, {"member": "Au", "r²SCAN+rVV10": 0.9, "PBEsol": 0.89, "rev-vdW-DF2": 0.91, "RPBE": 1.0}, {"member": "Co", "r²SCAN+rVV10": 0.23, "PBEsol": 0.02, "rev-vdW-DF2": 0.08, "RPBE": 0.2}, {"member": "Cu", "r²SCAN+rVV10": 0.76, "PBEsol": 0.75, "rev-vdW-DF2": 0.8, "RPBE": 0.85}, {"member": "Fe", "r²SCAN+rVV10": 0.12, "PBEsol": -0.07, "rev-vdW-DF2": -0.01, "RPBE": 0.1}, {"member": "Ir", "r²SCAN+rVV10": -0.14, "PBEsol": -0.09, "rev-vdW-DF2": -0.05, "RPBE": 0.02}, {"member": "Mo", "r²SCAN+rVV10": -0.38, "PBEsol": -0.36, "rev-vdW-DF2": -0.33, "RPBE": -0.3}, {"member": "Ni", "note": "Its own record lists doubts.", "r²SCAN+rVV10": 0.27, "PBEsol": 0.29, "rev-vdW-DF2": 0.34, "RPBE": 0.42}, {"member": "Os", "note": "Its own record lists doubts.", "r²SCAN+rVV10": -0.4, "PBEsol": -0.35, "rev-vdW-DF2": -0.31, "RPBE": -0.26}, {"member": "Pd", "note": "Its own record lists doubts.", "r²SCAN+rVV10": 0.76, "PBEsol": 0.71, "rev-vdW-DF2": 0.73, "RPBE": 0.84}, {"member": "Pt", "note": "Its own record lists doubts.", "r²SCAN+rVV10": 0.43, "PBEsol": 0.42, "rev-vdW-DF2": 0.45, "RPBE": 0.55}, {"member": "Re", "r²SCAN+rVV10": -0.57, "PBEsol": -0.51, "rev-vdW-DF2": -0.47, "RPBE": -0.44}, {"member": "Rh", "r²SCAN+rVV10": 0.17, "PBEsol": 0.17, "rev-vdW-DF2": 0.21, "RPBE": 0.3}, {"member": "Ru", "r²SCAN+rVV10": -0.14, "PBEsol": -0.16, "rev-vdW-DF2": -0.12, "RPBE": -0.04}, {"member": "Ti", "r²SCAN+rVV10": 0.25, "PBEsol": 0.15, "rev-vdW-DF2": 0.15, "RPBE": 0.17}, {"member": "V", "note": "Its own record lists doubts.", "r²SCAN+rVV10": -0.04, "PBEsol": -0.27, "rev-vdW-DF2": -0.25, "RPBE": -0.17}, {"member": "W", "r²SCAN+rVV10": -0.61, "PBEsol": -0.55, "rev-vdW-DF2": -0.52, "RPBE": -0.51}, {"member": "Zn", "r²SCAN+rVV10": 0.88, "PBEsol": 0.88, "rev-vdW-DF2": 0.91, "RPBE": 0.92}], "agreement": {"margin": 0.04, "PBEsol against r²SCAN+rVV10": {"on_each_member's_sign": {"agree": 16, "disagree": 1, "too_close_to_tell": 2}, "on_each_pair's_order": {"agree": 158, "disagree": 3, "too_close_to_tell": 10}, "mean_difference": -0.0305, "mean_absolute_difference_as_percent_of_the_mean_size": 13.1, "mean_absolute_difference_in_changes_between_members_as_percent_of_their_mean_size": 15.4}, "rev-vdW-DF2 against r²SCAN+rVV10": {"on_each_member's_sign": {"agree": 17, "disagree": 0, "too_close_to_tell": 2}, "on_each_pair's_order": {"agree": 158, "disagree": 4, "too_close_to_tell": 9}, "mean_difference": 0.00263, "mean_absolute_difference_as_percent_of_the_mean_size": 15.0, "mean_absolute_difference_in_changes_between_members_as_percent_of_their_mean_size": 15.8}, "RPBE against r²SCAN+rVV10": {"on_each_member's_sign": {"agree": 16, "disagree": 0, "too_close_to_tell": 3}, "on_each_pair's_order": {"agree": 158, "disagree": 5, "too_close_to_tell": 8}, "mean_difference": 0.0605, "mean_absolute_difference_as_percent_of_the_mean_size": 20.5, "mean_absolute_difference_in_changes_between_members_as_percent_of_their_mean_size": 15.4}}}]}